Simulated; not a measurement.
{"material": "Pmmn Ag₃Sn(001) on R-3m BaSiF₆(11-20)", "family": "metals on semiconductors and insulators", "design": {"substrate": "BaSiF6", "film": "Ag3Sn", "fit": 1}, "method": "One abrupt interface between two stoichiometric slabs in vacuum, at 0 K, with the film strained to the substrate. Indices are on the axes of each space group's standard setting. Each crystal was relaxed beforehand in r²SCAN+rVV10 in VASP. The learned potential PET-MAD ranked its faces and endings, and with D3 chose the arrangement, and but for magnetic metals and some other magnets set the film's thinning and inner displacements and each slab's far face, which DFT holds as they are. r²SCAN+rVV10 in our DFT code (PAW, 480 eV, dipole correction) relaxed up to 6 Å on each side of the interface, and the same atoms of each slab alone, for up to three pairs of endings. The values are those of the pair with the highest work of separation less the cost of its two cuts, which is the potential's less what the bare slabs gain in DFT. Band edges are those of the unstrained bulk crystals in HSE06, plus any spin–orbit shift from r²SCAN in VASP, lined up by the atoms' potentials in each slab's middle, and followed to the interface along any field there.", "check_against_measurements": {"summary": "The barriers were compared with published measurements on 249 pairs, whatever face was measured and with a pair's two barriers related by its measured gap, and were 0.45 eV off for electrons and 0.53 for holes (root mean square), with the largest misses on wide gaps. Their differences between two substrates under one metal beat predicting none, though for electrons only narrowly without the gaps of over 5 eV, but those between two metals on one substrate didn't: they were 0.44 eV off against 0.38, though 70% of those measured at 0.2 eV or more had the right sign. The works were compared with those of 62 pairs, mostly from liquid drops on ceramics or glass and then raised by 28% (the median by which the solid metals' calculated surface energies exceed their liquids' measured surface tensions), and were 0.76 J/m² too high on average, most of all on nitrides, SiC and diamond, and their differences were worse than predicting none (1.04 against 0.54 J/m²). The dipole is unchecked. Where two metals' barriers were calculated to differ by 0.65 eV or more, the measured difference was typically a third of that, so a ranking of metals is the calculation's, and may not hold in real contacts. The 25 electron barriers that were calculated at 0.6 eV or less, with 1.5 eV or more for holes, were 0.5 eV too low on average. About a fifth of the library was added after this comparison: most of its magnets, ordered alloys and semimetals, every crystal of over 24 atoms, and those with Pr, Nd or a noble gas. Eleven electron barriers with those metals, seven of them Cr's, were then 0.77 eV off, or 0.43 without Cr on BN, which was 2.2 eV too low. Three more were stopped unfinished.", "properties": {"electron barrier": {"bar": "missed, with an error in a change of substrate of 0.63 eV, against a bar of 0.40 and 1.31 for predicting no change", "least_change_taken_as_resolved": "0.65 eV"}, "hole barrier": {"bar": "missed, with an error in a change of substrate of 0.80 eV, against a bar of 0.40 and 1.71 for predicting no change", "least_change_taken_as_resolved": "0.8 eV"}}, "failed": {"a barrier's change between two metals on one substrate": "an error of 0.44 eV, against a bar of 0.40 and 0.38 for predicting no change", "work of separation": "an error in a change of 1.04 J/m², against a bar of 0.45 and 0.54 for predicting no change"}}, "known_limit": "Against measurements of liquid metals on crystals with a gap, this method's works of separation did worse than predicting no change. They are those of ideal, clean faces, and can be many times the measured ones, above all on diamond, SiC and nitrides.", "warnings": ["Nothing tests how far the two crystals would react in time, or whether this interface could be grown. Other faces, endings or oxygen contents can give very different values."], "substrate": {"formula": "BaSiF6", "space_group": "R-3m", "lattice_lengths_A": [7.131, 7.131, 6.939], "face": "(11-20)", "cells_in_the_ending": 1, "outer_planes_before_relaxing": "F₂, BaSiF₂ at 1.2 Å, F₂ at 2.4 Å", "on_the_relaxed_bare_face": "each element's outermost atom lies at a depth of 0.0 Å for F, 1.1 Å for Si and 1.3 Å for Ba", "hse06_gap_eV": 10.32, "r2scan_rvv10_gap_without_spin_orbit_coupling_eV": 8.84, "spin_orbit_coupling_included": true, "bare_ionisation_energy_eV": 10.5, "bare_electron_affinity_eV": 0.18}, "film": {"formula": "Ag3Sn", "space_group": "Pmmn", "lattice_lengths_A": [4.764, 6.022, 5.165], "face": "(001)", "cells_in_the_ending": 1, "outer_planes_before_relaxing": "AgSn, Ag₂ at 0.9 Å, Ag₂ at 2.6 Å", "on_the_relaxed_bare_face": "each element's outermost atom lies at a depth of 0.0 Å for Sn and 0.3 Å for Ag", "note": "The lattice lengths are the unstrained crystal's, and the bare levels the strained film's.", "bare_work_function_eV": 4.43}, "fit": "3 cells of Ag₃Sn(001) on 3 of BaSiF₆(11-20), with [100] along [1-10-1], in 85.7 Å² and 216 atoms; the film is strained by +2.0% and −2.4% in the plane and +0.4% along its normal", "values": {"electron_barrier_eV": 4.14, "hole_barrier_eV": 6.17, "work_of_separation_J_per_m2": 0.38, "shortest_distance_across_A": 2.55, "interface_dipole_eV": 0.1}, "standard_errors": {}, "definitions": {"electron_barrier_eV": "The substrate's conduction edge less the Fermi level.", "hole_barrier_eV": "The Fermi level less the substrate's valence edge.", "work_of_separation_J_per_m2": "The energy to part the interface into two relaxed slabs, with the film still strained.", "shortest_distance_across_A": "The shortest distance between an atom of the substrate and one of the film.", "interface_dipole_eV": "How far joining raises the film's levels against the substrate's, from where a common vacuum level puts them."}, "search": ["the learned potential PET-MAD, with D3's dispersion, relaxed 32 placings, and has a work of separation of 0.42 J/m² for this one", "BaSiF₆ ends, before relaxing and in one cell of its face, in F₂, BaSiF₂ at 1.2 Å, F₂ at 2.4 Å", "Ag₃Sn ends, before relaxing and in one cell of its face, in AgSn, Ag₂ at 0.9 Å, Ag₂ at 2.6 Å"], "other_endings": [], "bonding": "shortest distance across 2.55 Å (Ag–F, the film's atom first); contacts within 1.17 times their covalent radii and 0.7 Å of both atoms' shortest: Sn–Ba 3.5 per nm² at 3.69–4.05 Å", "structure": {"cell_A": [[4.722, 0.0, 0.0], [0.75, 18.148, 0.0], [0.0, 0.0, 50.4]], "symbols": "F F Ba Si F F F F F F Ba Si F F F F F F Ba Si F F F F F F Ba Si F F F F F F Ba Si F F F F F F Ba Si F F F F F F Ba Si F F F F F F Ba Si F F F F F F Ba Si F F F F F F Ba Si F F F F F F Ba Si F F F F F F Ba Si F F F F F F Ba Si F F F F F F Ba Si F F F F F F Ba Si F F F F F F Ba Si F F F F F F Ba Si F F F F F F Ba Si F F F F Sn Ag Ag Ag Ag Ag Ag Sn Sn Ag Ag Ag Ag Ag Ag Sn Sn Ag Ag Ag Ag Ag Ag Sn Sn Ag Ag Ag Ag Ag Ag Sn Sn Ag Ag Ag Ag Ag Ag Sn Sn Ag Ag Ag Ag Ag Ag Sn Sn Ag Ag Ag Ag Ag Ag Sn Sn Ag Ag Ag Ag Ag Ag Sn Sn Ag Ag Ag Ag Ag Ag Sn", "substrate_atoms": 144, "positions_from_the_learned_potential_A": [[3.41, 0.62, 7.01], [4.71, 5.42, 7.01], [4.06, 3.02, 8.29], [1.04, 6.05, 8.14], [1.83, 4.52, 8.17], [1.57, 1.52, 8.17], [4.72, 5.48, 9.38], [3.42, 0.57, 9.38], [2.78, 3.56, 10.64], [0.62, 2.49, 10.64], [3.4, 6.05, 11.78], [1.7, 3.02, 11.83], [2.4, 1.49, 11.82], [1.0, 4.56, 11.82], [0.61, 2.49, 13.01], [2.79, 3.56, 13.01], [3.45, 0.54, 14.2], [4.67, 5.51, 14.2], [4.06, 3.02, 15.39], [1.04, 6.05, 15.39], [1.74, 4.51, 15.39], [1.66, 1.54, 15.39], [4.67, 5.51, 16.58], [3.45, 0.54, 16.58], [2.79, 3.56, 17.77], [0.61, 2.49, 17.77], [3.4, 6.05, 18.96], [1.7, 3.02, 18.96], [2.41, 1.48, 18.96], [0.99, 4.57, 18.96], [0.61, 2.49, 20.14], [2.79, 3.56, 20.14], [3.45, 0.54, 21.33], [4.67, 5.51, 21.33], [4.06, 3.03, 22.49], [1.03, 6.06, 22.51], [1.75, 4.52, 22.54], [1.65, 1.53, 22.53], [4.67, 5.52, 23.71], [3.43, 0.56, 23.71], [2.78, 3.58, 25.02], [0.66, 2.47, 25.0], [0.76, 18.15, 25.97], [1.71, 3.03, 26.22], [2.47, 1.5, 26.25], [0.94, 4.57, 26.2], [0.63, 2.45, 27.37], [2.75, 3.64, 27.39], [2.08, 6.67, 7.01], [3.38, 11.47, 7.01], [2.74, 9.07, 8.29], [4.44, 12.1, 8.14], [0.5, 10.57, 8.17], [4.97, 7.57, 8.17], [3.39, 11.53, 9.38], [2.09, 6.62, 9.38], [1.46, 9.61, 10.64], [4.01, 8.54, 10.64], [2.08, 12.1, 11.78], [0.38, 9.07, 11.83], [1.08, 7.54, 11.82], [4.4, 10.61, 11.82], [4.01, 8.54, 13.01], [1.46, 9.61, 13.01], [2.12, 6.58, 14.2], [3.35, 11.56, 14.2], [2.74, 9.07, 15.39], [4.44, 12.1, 15.39], [5.14, 10.56, 15.39], [0.33, 7.59, 15.39], [3.35, 11.56, 16.58], [2.12, 6.58, 16.58], [1.46, 9.61, 17.77], [4.01, 8.54, 17.77], [2.07, 12.1, 18.96], [5.1, 9.07, 18.96], [1.08, 7.53, 18.96], [4.39, 10.62, 18.96], [4.01, 8.54, 20.14], [1.46, 9.61, 20.14], [2.12, 6.58, 21.33], [3.35, 11.56, 21.33], [2.73, 9.08, 22.49], [4.43, 12.1, 22.51], [5.14, 10.56, 22.54], [0.32, 7.59, 22.52], [3.35, 11.56, 23.71], [2.11, 6.61, 23.71], [1.49, 9.61, 25.0], [4.07, 8.52, 24.96], [3.39, 6.06, 25.99], [0.39, 9.08, 26.18], [1.13, 7.54, 26.24], [4.36, 10.63, 26.15], [4.0, 8.53, 27.32], [1.41, 9.68, 27.38], [0.76, 12.72, 7.01], [2.06, 17.52, 7.01], [1.41, 15.12, 8.29], [3.11, 18.15, 8.14], [3.9, 16.62, 8.17], [3.65, 13.62, 8.17], [2.07, 17.58, 9.38], [0.77, 12.66, 9.38], [4.86, 15.66, 10.64], [2.69, 14.59, 10.64], [0.75, 18.15, 11.78], [3.77, 15.12, 11.83], [4.48, 13.58, 11.82], [3.07, 16.66, 11.82], [2.69, 14.59, 13.01], [4.86, 15.66, 13.01], [0.8, 12.63, 14.2], [2.02, 17.61, 14.2], [1.41, 15.12, 15.39], [3.11, 18.15, 15.39], [3.82, 16.6, 15.39], [3.73, 13.64, 15.39], [2.02, 17.61, 16.58], [0.8, 12.63, 16.58], [4.86, 15.66, 17.77], [2.69, 14.59, 17.77], [5.47, 18.15, 18.96], [3.77, 15.12, 18.96], [4.48, 13.58, 18.96], [3.07, 16.67, 18.96], [2.69, 14.59, 20.14], [4.86, 15.66, 20.14], [0.8, 12.63, 21.33], [2.02, 17.61, 21.33], [1.41, 15.11, 22.49], [2.36, 0.0, 22.5], [3.83, 16.62, 22.53], [3.73, 13.64, 22.53], [2.04, 17.6, 23.71], [0.79, 12.64, 23.72], [4.8, 15.68, 24.96], [2.67, 14.58, 25.0], [2.08, 12.1, 26.04], [3.76, 15.12, 26.19], [4.52, 13.59, 26.18], [3.01, 16.66, 26.22], [2.73, 14.54, 27.37], [4.86, 15.71, 27.32], [1.94, 3.21, 43.39], [1.81, 0.18, 43.15], [4.23, 1.73, 42.5], [4.87, 16.78, 42.5], [1.87, 1.72, 40.76], [2.5, 16.79, 40.76], [4.29, 3.2, 39.94], [4.17, 0.18, 39.89], [1.94, 3.2, 38.17], [1.81, 0.18, 38.14], [4.23, 1.7, 37.28], [4.86, 16.81, 37.28], [1.87, 1.69, 35.6], [2.5, 16.82, 35.6], [4.3, 3.2, 34.75], [4.17, 0.18, 34.72], [1.94, 3.21, 33.02], [1.8, 0.18, 32.95], [4.24, 1.7, 32.14], [4.85, 16.81, 32.18], [1.88, 1.69, 30.42], [2.48, 16.82, 30.43], [4.3, 3.21, 29.64], [4.16, 0.17, 29.7], [2.44, 15.3, 43.39], [2.31, 12.28, 43.15], [4.73, 13.83, 42.5], [4.62, 10.73, 42.5], [2.37, 13.82, 40.76], [2.25, 10.74, 40.76], [4.8, 15.3, 39.94], [4.67, 12.28, 39.89], [2.44, 15.3, 38.17], [2.31, 12.28, 38.14], [4.73, 13.8, 37.28], [4.61, 10.76, 37.28], [2.37, 13.78, 35.6], [2.25, 10.77, 35.6], [4.8, 15.3, 34.75], [4.67, 12.28, 34.72], [2.43, 15.28, 33.0], [2.31, 12.27, 32.93], [4.73, 13.75, 32.13], [4.61, 10.77, 32.14], [2.37, 13.75, 30.37], [2.25, 10.8, 30.38], [4.78, 15.28, 29.75], [4.66, 12.27, 29.59], [2.19, 9.25, 43.39], [2.06, 6.23, 43.15], [4.48, 7.78, 42.5], [4.37, 4.68, 42.5], [2.12, 7.77, 40.76], [2.0, 4.69, 40.76], [4.54, 9.25, 39.94], [4.42, 6.23, 39.89], [2.19, 9.25, 38.17], [2.06, 6.23, 38.14], [4.48, 7.75, 37.28], [4.36, 4.71, 37.28], [2.12, 7.73, 35.6], [2.0, 4.72, 35.6], [4.55, 9.25, 34.75], [4.42, 6.23, 34.72], [2.19, 9.25, 33.01], [2.07, 6.21, 32.93], [4.49, 7.73, 32.15], [4.37, 4.7, 32.13], [2.14, 7.74, 30.41], [2.01, 4.74, 30.37], [4.56, 9.27, 29.71], [4.45, 6.24, 29.66]], "relaxed_positions_A": [[3.41, 0.62, 7.01], [4.71, 5.42, 7.01], [4.06, 3.02, 8.29], [1.04, 6.05, 8.14], [1.83, 4.52, 8.17], [1.57, 1.52, 8.17], [4.72, 5.48, 9.38], [3.42, 0.57, 9.38], [2.78, 3.56, 10.64], [0.62, 2.49, 10.64], [3.4, 6.05, 11.78], [1.7, 3.02, 11.83], [2.4, 1.49, 11.82], [1.0, 4.56, 11.82], [0.61, 2.49, 13.01], [2.79, 3.56, 13.01], [3.45, 0.54, 14.2], [4.67, 5.51, 14.2], [4.06, 3.02, 15.39], [1.04, 6.05, 15.39], [1.74, 4.51, 15.39], [1.66, 1.54, 15.39], [4.67, 5.51, 16.58], [3.45, 0.54, 16.58], [2.79, 3.56, 17.77], [0.61, 2.49, 17.77], [3.4, 6.05, 18.96], [1.7, 3.02, 18.96], [2.41, 1.48, 18.96], [0.99, 4.57, 18.96], [0.61, 2.49, 20.14], [2.79, 3.56, 20.14], [3.45, 0.54, 21.33], [4.67, 5.51, 21.33], [4.06, 3.03, 22.55], [1.03, 6.06, 22.51], [1.74, 4.52, 22.53], [1.65, 1.54, 22.52], [4.66, 5.53, 23.7], [3.44, 0.55, 23.71], [2.78, 3.59, 24.96], [0.66, 2.48, 24.94], [0.77, 18.16, 26.03], [1.71, 3.05, 26.17], [2.47, 1.51, 26.18], [0.94, 4.58, 26.14], [0.63, 2.46, 27.31], [2.75, 3.66, 27.33], [2.08, 6.67, 7.01], [3.38, 11.47, 7.01], [2.74, 9.07, 8.29], [4.44, 12.1, 8.14], [0.5, 10.57, 8.17], [4.97, 7.57, 8.17], [3.39, 11.53, 9.38], [2.09, 6.62, 9.38], [1.46, 9.61, 10.64], [4.01, 8.54, 10.64], [2.08, 12.1, 11.78], [0.38, 9.07, 11.83], [1.08, 7.54, 11.82], [4.4, 10.61, 11.82], [4.01, 8.54, 13.01], [1.46, 9.61, 13.01], [2.12, 6.58, 14.2], [3.35, 11.56, 14.2], [2.74, 9.07, 15.39], [4.44, 12.1, 15.39], [5.14, 10.56, 15.39], [0.33, 7.59, 15.39], [3.35, 11.56, 16.58], [2.12, 6.58, 16.58], [1.46, 9.61, 17.77], [4.01, 8.54, 17.77], [2.07, 12.1, 18.96], [5.1, 9.07, 18.96], [1.08, 7.53, 18.96], [4.39, 10.62, 18.96], [4.01, 8.54, 20.14], [1.46, 9.61, 20.14], [2.12, 6.58, 21.33], [3.35, 11.56, 21.33], [2.73, 9.09, 22.54], [4.44, 12.1, 22.52], [5.14, 10.56, 22.54], [0.33, 7.59, 22.49], [3.35, 11.58, 23.7], [2.11, 6.61, 23.71], [1.49, 9.62, 24.95], [4.08, 8.54, 24.9], [3.38, 6.08, 26.05], [0.38, 9.1, 26.14], [1.11, 7.56, 26.17], [4.36, 10.64, 26.07], [3.99, 8.55, 27.26], [1.4, 9.69, 27.32], [0.76, 12.72, 7.01], [2.06, 17.52, 7.01], [1.41, 15.12, 8.29], [3.11, 18.15, 8.14], [3.9, 16.62, 8.17], [3.65, 13.62, 8.17], [2.07, 17.58, 9.38], [0.77, 12.66, 9.38], [4.86, 15.66, 10.64], [2.69, 14.59, 10.64], [0.75, 18.15, 11.78], [3.77, 15.12, 11.83], [4.48, 13.58, 11.82], [3.07, 16.66, 11.82], [2.69, 14.59, 13.01], [4.86, 15.66, 13.01], [0.8, 12.63, 14.2], [2.02, 17.61, 14.2], [1.41, 15.12, 15.39], [3.11, 18.15, 15.39], [3.82, 16.6, 15.39], [3.73, 13.64, 15.39], [2.02, 17.61, 16.58], [0.8, 12.63, 16.58], [4.86, 15.66, 17.77], [2.69, 14.59, 17.77], [5.47, 18.15, 18.96], [3.77, 15.12, 18.96], [4.48, 13.58, 18.96], [3.07, 16.67, 18.96], [2.69, 14.59, 20.14], [4.86, 15.66, 20.14], [0.8, 12.63, 21.33], [2.02, 17.61, 21.33], [1.41, 15.12, 22.54], [2.36, 0.0, 22.51], [3.82, 16.62, 22.49], [3.74, 13.64, 22.52], [2.03, 17.6, 23.7], [0.8, 12.64, 23.71], [4.81, 15.7, 24.91], [2.68, 14.6, 24.94], [2.08, 12.12, 26.12], [3.77, 15.14, 26.14], [4.53, 13.6, 26.09], [3.03, 16.68, 26.18], [2.73, 14.55, 27.31], [4.88, 15.71, 27.26], [1.94, 3.17, 43.41], [1.81, 0.14, 43.18], [4.23, 1.69, 42.52], [4.87, 16.74, 42.52], [1.87, 1.68, 40.78], [2.5, 16.75, 40.78], [4.3, 3.17, 39.97], [4.17, 0.14, 39.91], [1.94, 3.17, 38.2], [1.81, 0.14, 38.17], [4.24, 1.66, 37.31], [4.86, 16.77, 37.31], [1.87, 1.65, 35.63], [2.5, 16.78, 35.63], [4.3, 3.17, 34.77], [4.17, 0.14, 34.74], [1.94, 3.17, 33.01], [1.81, 0.14, 33.0], [4.23, 1.64, 32.16], [4.85, 16.78, 32.18], [1.87, 1.62, 30.47], [2.48, 16.81, 30.46], [4.3, 3.16, 29.72], [4.14, 0.13, 29.68], [2.44, 15.27, 43.41], [2.31, 12.24, 43.18], [4.73, 13.79, 42.52], [4.62, 10.69, 42.52], [2.37, 13.78, 40.78], [2.25, 10.7, 40.78], [4.8, 15.27, 39.97], [4.67, 12.24, 39.91], [2.44, 15.27, 38.2], [2.31, 12.24, 38.17], [4.74, 13.76, 37.31], [4.61, 10.72, 37.31], [2.37, 13.75, 35.63], [2.25, 10.74, 35.63], [4.8, 15.27, 34.77], [4.67, 12.24, 34.74], [2.43, 15.25, 33.0], [2.31, 12.23, 32.99], [4.73, 13.71, 32.14], [4.62, 10.75, 32.14], [2.37, 13.69, 30.43], [2.26, 10.77, 30.43], [4.79, 15.24, 29.77], [4.67, 12.23, 29.56], [2.19, 9.22, 43.41], [2.06, 6.19, 43.18], [4.48, 7.74, 42.52], [4.37, 4.64, 42.52], [2.12, 7.73, 40.78], [2.0, 4.65, 40.78], [4.55, 9.22, 39.97], [4.42, 6.19, 39.91], [2.19, 9.22, 38.2], [2.06, 6.19, 38.17], [4.49, 7.71, 37.31], [4.36, 4.67, 37.31], [2.12, 7.7, 35.63], [2.0, 4.69, 35.63], [4.55, 9.22, 34.77], [4.42, 6.19, 34.74], [2.19, 9.21, 32.99], [2.07, 6.19, 33.0], [4.49, 7.68, 32.15], [4.37, 4.68, 32.16], [2.14, 7.65, 30.44], [2.01, 4.7, 30.45], [4.56, 9.22, 29.75], [4.46, 6.17, 29.64]], "largest_force_eV_per_A": 0.155}, "run_times": ["structure search with the learned potential PET-MAD and D3 (216 atoms): 1,133 s on 16 vCPUs (AMD EPYC).", "r²SCAN+rVV10 potentials and edges of a bulk crystal in our DFT code (8 atoms): 7 s on 16 vCPUs (Intel Xeon).", "HSE06 band edges of a bulk crystal in our DFT code (8 atoms): 8 s on 16 vCPUs (AMD EPYC).", "r²SCAN+rVV10 relaxation of a slab in our DFT code, 3 runs (72 to 216 atoms): 114 to 2,526 s each on 16 vCPUs (Intel Xeon).", "r²SCAN+rVV10 single point of a slab in our DFT code (216 atoms): 341 s on 60 vCPUs (Intel Xeon).", "r²SCAN+rVV10 single point of a slab in our DFT code, 2 runs (72 to 144 atoms): 158 to 212 s each on 16 vCPUs (AMD EPYC, Intel Xeon)."]}